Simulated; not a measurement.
{"series": "On bare Cu₂O(111), M(CH₃)₃ converts the oxide: one Cu atom leaves with CH₃ ligands, and the rest of the reagent stays", "what_changes": "the central atom M", "about": "These values are gathered from the members' own records, and the series may have further members that aren't given here. A pair of members is compared in the methods that have both. The methods disagree on it if two put it in opposite orders, each by more than any stated margin, and it's otherwise too close to tell if one is within that margin. Signs are counted likewise. A percentage is null where the mean size is within the margin. Agreement between methods doesn't show that they're right.", "quantities": [{"quantity": "the energy of the conversion, in eV", "methods_and_checks": ["A model of a step in thermal atomic layer etching. Materials and reagents are varied systematically, so this pair needn't be a known or workable etch. Each value is the energy of its equation's right side less the left, so a large positive one is a very unfavourable step. What isn't in square brackets is a gas. Each gas is the one written molecule, though some would condense or form dimers, as those of Al and Ga do strongly. A conversion counts from the free reagent and the bare surface, so it includes the binding of all that stays. The merely adsorbed reagent may lie far lower, so a negative value doesn't show that the oxide is etched. Plane-wave PAW DFT, with no zero-point terms. Learned potentials proposed the structures, r²SCAN+rVV10 converged them, and any other method is a single point on those. RPBE has no dispersion term, so can put a state that dispersion binds, as it does a large adsorbed molecule, far too high. This sort of step hasn't been checked against measurements on surfaces. With two or more ligands on the atom, one search alone can miss a far lower form. "], "members": [{"member": "Al", "note": "[surface] + Al(CH₃)₃ → [converted surface, 2 CH₃] + Cu(CH₃). Its own record lists a doubt.", "r²SCAN+rVV10": -1.41, "HSE06-D3(BJ)": -1.9, "rev-vdW-DF2": -1.51, "RPBE": -0.92}, {"member": "Ga", "note": "[surface] + Ga(CH₃)₃ → [converted surface, 2 CH₃] + Cu(CH₃). Its own record lists a doubt.", "r²SCAN+rVV10": 0.2, "HSE06-D3(BJ)": -0.21, "rev-vdW-DF2": 0.09, "RPBE": 0.69}], "agreement": {"margin": 0.03, "all methods but RPBE": {"on_each_member's_sign": {"agree": 1, "disagree": 1}, "on_each_pair's_order": {"agree": 1, "disagree": 0}}, "all methods": {"on_each_member's_sign": {"agree": 1, "disagree": 1}, "on_each_pair's_order": {"agree": 1, "disagree": 0}}, "HSE06-D3(BJ) against r²SCAN+rVV10": {"on_each_member's_sign": {"agree": 1, "disagree": 1}, "on_each_pair's_order": {"agree": 1, "disagree": 0}, "mean_difference": -0.45, "mean_absolute_difference_as_percent_of_the_mean_size": 55.9, "mean_absolute_difference_in_changes_between_members_as_percent_of_their_mean_size": 5.0}, "rev-vdW-DF2 against r²SCAN+rVV10": {"on_each_member's_sign": {"agree": 2, "disagree": 0}, "on_each_pair's_order": {"agree": 1, "disagree": 0}, "mean_difference": -0.105, "mean_absolute_difference_as_percent_of_the_mean_size": 13.0, "mean_absolute_difference_in_changes_between_members_as_percent_of_their_mean_size": 0.6}, "RPBE against r²SCAN+rVV10": {"on_each_member's_sign": {"agree": 2, "disagree": 0}, "on_each_pair's_order": {"agree": 1, "disagree": 0}, "mean_difference": 0.49, "mean_absolute_difference_as_percent_of_the_mean_size": 60.9, "mean_absolute_difference_in_changes_between_members_as_percent_of_their_mean_size": 0.0}}}]}